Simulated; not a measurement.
{"series": "Pairs of Al on a site of Y with a defect on a site of Y in bixbyite Y2O3, at the charge 0", "what_changes": "the partner", "about": "These values are gathered from the members' own records, and the series may have further members that aren't given here. A pair of members is compared in the methods that have both. The methods disagree on it if two put it in opposite orders, each by more than any stated margin, and it's otherwise too close to tell if one is within that margin. Signs are counted likewise. A percentage is null where the mean size is within the margin. Agreement between methods doesn't show that they're right.", "quantities": [{"quantity": "the relaxation volume, in Å³", "methods_and_checks": ["Plane-wave PAW DFT, from supercells' stresses, with each method on its own lattice. Against measurements, and as a share of their mean size, HSE06 missed the volumes of 12 dopants in Si, Ge, GaAs and diamond by 20% on average, the pressure shifts of 16 levels in Si, Ge, GaAs and InP by 19%, and the traceless dipoles of 6 defects in Si and diamond by 26%, with every clear sign right. Most of those levels' shifts are largely the band's own. No other host was checked, and so no oxide or nitride."], "members": [{"member": "Al on a site of Y", "HSE06": -25.3, "DD-r²SCAN": -26.0, "r²SCAN": -25.8}, {"member": "Hf on a site of Y", "HSE06": -13.3, "DD-r²SCAN": -14.0, "r²SCAN": -14.0}, {"member": "Zr on a site of Y", "HSE06": -13.2, "DD-r²SCAN": -13.8, "r²SCAN": -13.8}], "agreement": {"margin": 0.7, "all methods": {"on_each_member's_sign": {"agree": 3, "disagree": 0}, "on_each_pair's_order": {"agree": 2, "disagree": 0, "too_close_to_tell": 1}}, "DD-r²SCAN against HSE06": {"on_each_member's_sign": {"agree": 3, "disagree": 0}, "on_each_pair's_order": {"agree": 2, "disagree": 0, "too_close_to_tell": 1}, "mean_difference": -0.667, "mean_absolute_difference_as_percent_of_the_mean_size": 3.9, "mean_absolute_difference_in_changes_between_members_as_percent_of_their_mean_size": 0.8}, "r²SCAN against HSE06": {"on_each_member's_sign": {"agree": 3, "disagree": 0}, "on_each_pair's_order": {"agree": 2, "disagree": 0, "too_close_to_tell": 1}, "mean_difference": -0.6, "mean_absolute_difference_as_percent_of_the_mean_size": 3.5, "mean_absolute_difference_in_changes_between_members_as_percent_of_their_mean_size": 1.7}}}]}